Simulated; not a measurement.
{"material": "R-3c TeO₃(12-32) on P-1 Fe₃Al₂Si₃(001)", "family": "junctions of semiconductors and insulators", "design": {"substrate": "Fe3Al2Si3", "film": "TeO3", "fit": 1}, "method": "One abrupt interface between two stoichiometric slabs in vacuum, at 0 K, with the film strained to the substrate. Indices are on the axes of each space group's standard setting. Each crystal was relaxed beforehand in r²SCAN+rVV10 in VASP. The learned potential PET-MAD ranked its faces and endings, and with D3 chose the arrangement, and but for magnetic metals and some other magnets set the film's thinning and inner displacements and each slab's far face, which DFT holds as they are. r²SCAN+rVV10 in our DFT code (PAW, 480 eV, dipole correction) relaxed up to 6 Å on each side of the interface, and the same atoms of each slab alone, for up to three pairs of endings. The values are those of the pair with the highest work of separation less the cost of its two cuts, which is the potential's less what the bare slabs gain in DFT. Band edges are those of the unstrained bulk crystals in HSE06, plus any spin–orbit shift from r²SCAN in VASP, lined up by the atoms' potentials in each slab's middle, and followed to the interface along any field there.", "check_against_measurements": {"summary": "The valence offsets were compared with published measurements on 103 pairs, whatever face was measured, and the conduction offsets on 40, many of them derived from measured gaps. They were 0.91 and 0.93 eV off (root mean square). Half of the valence offsets were within 0.38 eV, but 19 missed by over 1 eV, and the worst by 3.9 eV. Sorted afterwards, those with a face that is said to be made neutral by a partly filled plane, or with a warning of a field, did no better than predicting no change, and those with a gap of over 6 eV were about 1.2 eV off. The work and the dipole are unchecked. About a fifth of the library was added after this comparison: most of its magnets, ordered alloys and semimetals, every crystal of over 24 atoms, and those with Pr, Nd or a noble gas.", "properties": {"valence offset": {"bar": "missed, with a mean error in a change of 0.92 eV, against a bar of 0.35 and 1.76 for predicting no change", "least_change_taken_as_resolved": "0.95 eV"}, "conduction offset": {"bar": "missed, with a mean error in a change of 0.70 eV, against a bar of 0.35 and 1.42 for predicting no change", "least_change_taken_as_resolved": "0.95 eV"}}}, "known_limit": "Our DFT code often warns that a k-mesh, which is shifted off Γ, lacks the crystal's symmetry. For 107 bulk crystals with that warning, the HSE06 gaps were within 0.1 eV of VASP's. Its effect on the slabs is untested.", "warnings": ["Nothing tests how far the two crystals would react in time, or whether this interface could be grown. Other faces, endings or oxygen contents can give very different values."], "caution": "Some of these results are doubtful; see the notes after them.", "substrate": {"formula": "Fe3Al2Si3", "space_group": "P-1", "lattice_lengths_A": [4.556, 6.258, 7.379], "face": "(001)", "cells_in_the_ending": 1, "outer_planes_before_relaxing": "Al, Fe at 0.7 Å, Si at 1.1 Å, FeAl at 2.1 Å", "on_the_relaxed_bare_face": "each element's outermost atom lies at a depth of 0.0 Å for Al, 0.5 Å for Fe and 0.9 Å for Si", "hse06_gap_eV": 1.0, "r2scan_rvv10_gap_without_spin_orbit_coupling_eV": 0.41, "spin_orbit_coupling_included": false, "bare_ionisation_energy_eV": 4.72, "bare_electron_affinity_eV": 3.71}, "film": {"formula": "TeO3", "space_group": "R-3c", "lattice_lengths_A": [4.883, 4.883, 13.041], "face": "(12-32)", "cells_in_the_ending": 1, "outer_planes_before_relaxing": "O, O at 0.6 Å, Te₂O at 1.1 Å, O₂ at 1.5 Å (the cut goes through a plane of O₂, and leaves it partly filled, with O)", "on_the_relaxed_bare_face": "each element's outermost atom lies at a depth of 0.0 Å for O and 1.2 Å for Te", "note": "The lattice lengths are the unstrained crystal's, and the bare levels the strained film's.", "hse06_gap_eV": 3.15, "r2scan_rvv10_gap_without_spin_orbit_coupling_eV": 2.13, "spin_orbit_coupling_included": true, "bare_ionisation_energy_eV": 9.09, "bare_electron_affinity_eV": 5.94}, "fit": "1 cell of TeO₃(12-32) on 2 of Fe₃Al₂Si₃(001), with [2-201] along [110], in 56.0 Å² and 224 atoms; the film is strained by +0.1% and −3.2% in the plane and −0.1% along its normal", "values": {"valence_offset_eV": -3.34, "conduction_offset_eV": -1.2, "work_of_separation_J_per_m2": 5.02, "shortest_distance_across_A": 1.64, "interface_dipole_eV": 1.03, "alignment": "a broken gap (type III), with the lower conduction edge in TeO₃ and the higher valence edge in Fe₃Al₂Si₃"}, "standard_errors": {"valence_offset_eV": 0.2, "conduction_offset_eV": 0.2, "interface_dipole_eV": 0.2}, "definitions": {"valence_offset_eV": "The film's valence edge less the substrate's.", "conduction_offset_eV": "The film's conduction edge less the substrate's.", "work_of_separation_J_per_m2": "The energy to part the interface into two relaxed slabs, with the film still strained.", "shortest_distance_across_A": "The shortest distance between an atom of the substrate and one of the film.", "interface_dipole_eV": "How far joining raises the film's levels against the substrate's, from where a common vacuum level puts them.", "standard_errors": "Rough allowances for tied endings, a field in a slab, charge in r²SCAN's bands or a semimetal's gap on the k-mesh. They aren't statistical, and leave out the method's own error."}, "search": ["the learned potential PET-MAD, with D3's dispersion, relaxed 32 placings, and has a work of separation of 5.52 J/m² for this one", "Fe₃Al₂Si₃ ends, before relaxing and in one cell of its face, in Al, Fe at 0.7 Å, Si at 1.1 Å, FeAl at 2.1 Å", "TeO₃ ends, before relaxing and in one cell of its face, in O, O at 0.6 Å, Te₂O at 1.1 Å, O₂ at 1.5 Å (the cut goes through a plane of O₂, and leaves it partly filled, with O)"], "other_endings": [], "bonding": "shortest distance across 1.64 Å (O–Si, the film's atom first); contacts within 1.17 times their covalent radii and 0.7 Å of both atoms' shortest: O–Si 1.8 per nm² at 1.64 Å, O–Al 12.5 per nm² at 1.73–1.87 Å, O–Fe 8.9 per nm² at 1.91–2.07 Å, Te–Fe 1.8 per nm² at 2.45 Å", "structure": {"cell_A": [[3.4, 6.15, 0.0], [-5.711, 6.15, 0.0], [0.0, 0.0, 60.48]], "symbols": "Al Fe Si Fe Al Si Fe Si Si Fe Si Al Fe Si Fe Al Al Fe Si Fe Al Si Fe Si Si Fe Si Al Fe Si Fe Al Al Fe Si Fe Al Si Fe Si Si Fe Si Al Fe Si Fe Al Al Fe Si Fe Al Si Fe Si Si Fe Si Al Fe Si Fe Al Al Fe Si Fe Al Si Fe Si Si Fe Si Al Fe Si Fe Al Al Fe Si Fe Al Si Fe Si Si Fe Si Al Fe Si Fe Al Al Fe Si Fe Al Si Fe Si Si Fe Si Al Fe Si Fe Al Al Fe Si Fe Al Si Fe Si Si Fe Si Al Fe Si Fe Al O O O Te Te O O O O O O Te Te O O O O O O Te Te O O O O O O Te Te O O O O O O Te Te O O O O O O Te Te O O O O O O Te Te O O O O O O Te Te O O O O O O Te Te O O O O O O Te Te O O O O O O Te Te O O O O O O Te Te O O O", "substrate_atoms": 128, "positions_from_the_learned_potential_A": [[0.6, 2.81, 6.53], [-2.84, 8.93, 7.01], [-0.65, 4.8, 7.35], [1.71, 4.82, 8.09], [-1.92, 7.15, 8.22], [-4.09, 8.78, 8.88], [-0.67, 3.54, 9.37], [0.48, 5.76, 9.62], [2.76, 5.31, 10.13], [0.54, 1.34, 10.48], [-2.86, 8.38, 10.96], [0.5, 3.81, 11.44], [-3.0, 6.22, 11.71], [-5.22, 6.43, 12.52], [-4.01, 8.36, 12.91], [-3.14, 10.56, 12.96], [-1.73, 8.6, 13.63], [0.3, 4.66, 13.68], [-3.05, 6.59, 14.06], [-5.27, 6.79, 14.87], [1.51, 3.07, 15.14], [-0.83, 4.64, 15.66], [1.46, 5.51, 16.11], [-1.93, 7.67, 16.47], [-4.21, 7.28, 16.91], [-3.05, 9.43, 17.27], [0.4, 4.16, 17.73], [2.62, 5.73, 18.24], [0.28, 2.01, 18.51], [-3.09, 8.36, 19.32], [-0.73, 4.14, 19.7], [-4.41, 6.34, 19.75], [1.55, 4.38, 20.43], [-2.13, 6.59, 20.48], [0.23, 2.37, 20.86], [-3.14, 8.72, 21.67], [-0.92, 5.0, 21.94], [-3.26, 6.57, 22.45], [0.19, 1.29, 22.9], [1.35, 3.45, 23.27], [-2.08, 9.21, 23.71], [0.23, 5.21, 24.07], [2.53, 6.09, 24.52], [-4.37, 7.66, 25.04], [-3.3, 10.09, 25.31], [0.19, 4.14, 26.12], [1.4, 6.07, 26.5], [-2.29, 8.27, 26.55], [-5.43, 6.31, 27.22], [1.15, 2.37, 27.27], [2.36, 4.3, 27.66], [0.14, 4.5, 28.48], [-3.34, 6.91, 28.72], [0.01, 2.33, 29.23], [-3.48, 9.37, 29.68], [-2.25, 11.58, 30.03], [1.19, 5.02, 30.55], [-2.15, 7.19, 30.8], [-4.44, 7.96, 31.31], [-2.26, 9.58, 31.61], [-0.04, 5.9, 32.19], [2.1, 6.22, 32.89], [0.09, 1.79, 33.24], [0.13, 4.02, 34.22], [-0.55, 8.96, 6.53], [-1.68, 2.78, 7.01], [-1.81, 10.94, 7.35], [-2.84, 4.82, 8.09], [-0.76, 1.0, 8.22], [0.47, 8.78, 8.88], [-1.83, 9.69, 9.37], [-4.08, 5.76, 9.62], [-1.8, 5.31, 10.13], [-0.62, 7.49, 10.48], [-1.7, 2.23, 10.96], [-0.65, 9.96, 11.44], [1.55, 6.22, 11.71], [-0.66, 6.43, 12.52], [0.55, 8.36, 12.91], [-1.98, 4.41, 12.96], [-0.57, 2.45, 13.63], [-4.26, 4.66, 13.68], [1.51, 6.59, 14.06], [-0.71, 6.79, 14.87], [0.36, 9.22, 15.14], [-1.99, 10.79, 15.66], [-3.09, 5.51, 16.11], [-0.78, 1.52, 16.47], [0.35, 7.28, 16.91], [-1.89, 3.28, 17.27], [-0.75, 10.31, 17.73], [-1.94, 5.73, 18.24], [-0.87, 8.16, 18.51], [-1.94, 2.21, 19.32], [-1.88, 10.29, 19.7], [0.14, 6.34, 19.75], [-3.0, 4.38, 20.43], [2.42, 6.59, 20.48], [-0.92, 8.52, 20.86], [-1.99, 2.57, 21.67], [-2.07, 11.15, 21.94], [1.3, 6.57, 22.45], [-0.97, 7.44, 22.9], [0.19, 9.6, 23.27], [-0.93, 3.06, 23.71], [-4.32, 5.21, 24.07], [-2.03, 6.09, 24.52], [0.19, 7.66, 25.04], [-2.15, 3.94, 25.31], [-0.97, 10.29, 26.12], [-3.16, 6.07, 26.5], [-1.13, 2.12, 26.55], [-0.88, 6.31, 27.22], [-0.01, 8.52, 27.27], [-2.2, 4.3, 27.66], [-1.02, 10.66, 28.49], [1.2, 6.92, 28.74], [-1.11, 8.48, 29.22], [-2.23, 3.27, 29.73], [-1.1, 5.38, 30.06], [-3.39, 5.04, 30.57], [2.36, 7.17, 30.85], [0.13, 8.1, 31.35], [-0.9, 3.45, 31.82], [-4.82, 5.77, 32.22], [-2.12, 6.23, 32.81], [-1.23, 8.19, 33.16], [0.18, 6.76, 34.66], [0.91, 5.34, 53.95], [-0.36, 2.98, 53.13], [-3.86, 5.1, 52.55], [1.92, 7.56, 52.4], [0.27, 4.64, 52.42], [-1.57, 10.5, 52.19], [0.4, 8.74, 52.31], [0.74, 6.24, 51.47], [-1.88, 7.39, 51.72], [-1.42, 4.71, 51.52], [1.33, 3.64, 51.16], [-2.8, 5.86, 50.88], [-0.97, 8.95, 50.91], [-0.92, 1.96, 50.62], [-4.28, 7.05, 50.62], [-3.61, 4.35, 50.03], [2.87, 5.47, 50.0], [-2.44, 9.0, 49.65], [-0.03, 7.97, 49.57], [1.81, 4.04, 49.31], [0.06, 0.98, 49.28], [-2.09, 6.26, 49.14], [0.3, 5.2, 49.07], [0.76, 2.61, 48.6], [-1.72, 3.62, 48.44], [2.0, 7.15, 48.04], [-4.61, 6.17, 47.99], [0.56, 8.38, 47.75], [-1.12, 5.3, 47.76], [2.35, 4.41, 47.51], [-0.9, 9.56, 47.44], [-0.48, 6.95, 47.06], [-2.98, 7.98, 46.87], [-2.56, 5.37, 46.49], [-0.1, 4.37, 46.42], [-4.03, 6.55, 46.19], [-2.33, 9.62, 46.19], [-2.25, 2.58, 45.95], [0.21, 1.58, 45.89], [-1.68, 11.27, 45.51], [1.53, 6.15, 45.31], [1.95, 3.53, 44.94], [-1.3, 8.69, 44.87], [0.48, 4.72, 44.64], [-1.22, 1.64, 44.64], [-3.45, 6.9, 44.4], [-0.99, 5.9, 44.34], [-0.57, 3.29, 43.96], [-3.07, 4.32, 43.76], [0.75, 7.85, 43.39], [-0.18, 0.71, 43.32], [-0.72, 9.04, 43.09], [-2.42, 5.96, 43.09], [1.06, 5.07, 42.85], [-2.19, 10.22, 42.79], [-1.77, 7.61, 42.41], [-4.27, 8.64, 42.21], [-3.85, 6.02, 41.83], [-1.38, 5.03, 41.77], [0.39, 1.05, 41.53], [2.09, 4.13, 41.53], [-0.14, 9.38, 41.3], [-1.07, 2.24, 41.24], [2.74, 5.77, 40.86], [0.25, 6.8, 40.66], [0.66, 4.19, 40.28], [-2.65, 9.29, 40.18], [-0.82, 5.38, 40.0], [0.89, 8.46, 39.99], [-4.74, 7.56, 39.68], [-2.26, 6.57, 39.6], [-1.85, 3.95, 39.26], [-4.39, 4.97, 39.1], [-0.55, 8.49, 38.7], [1.9, 7.49, 38.6], [-2.01, 9.66, 38.45], [-3.72, 6.61, 38.37], [-0.26, 5.8, 38.13], [2.32, 4.85, 38.09], [-3.02, 8.25, 37.62], [0.26, 3.21, 37.6], [-5.16, 6.79, 36.94], [-2.87, 5.71, 36.92], [-0.89, 1.89, 36.87], [0.85, 4.86, 36.93], [-1.56, 9.96, 36.56], [-2.3, 3.15, 36.89], [1.4, 6.61, 36.05], [-0.24, 8.43, 34.74], [-0.54, 5.25, 35.41], [1.62, 4.01, 35.29], [-3.49, 8.01, 34.52], [-3.34, 4.17, 35.68], [-0.66, 2.52, 34.94], [-3.46, 5.82, 33.64], [-1.83, 10.16, 33.18]], "relaxed_positions_A": [[0.6, 2.81, 6.53], [-2.84, 8.93, 7.01], [-0.65, 4.8, 7.35], [1.71, 4.82, 8.09], [-1.92, 7.15, 8.22], [-4.09, 8.78, 8.88], [-0.67, 3.54, 9.37], [0.48, 5.76, 9.62], [2.76, 5.31, 10.13], [0.54, 1.34, 10.48], [-2.86, 8.38, 10.96], [0.5, 3.81, 11.44], [-3.0, 6.22, 11.71], [-5.22, 6.43, 12.52], [-4.01, 8.36, 12.91], [-3.14, 10.56, 12.96], [-1.73, 8.6, 13.63], [0.3, 4.66, 13.68], [-3.05, 6.59, 14.06], [-5.27, 6.79, 14.87], [1.51, 3.07, 15.14], [-0.83, 4.64, 15.66], [1.46, 5.51, 16.11], [-1.93, 7.67, 16.47], [-4.21, 7.28, 16.91], [-3.05, 9.43, 17.27], [0.4, 4.16, 17.73], [2.62, 5.73, 18.24], [0.28, 2.01, 18.51], [-3.09, 8.36, 19.32], [-0.73, 4.14, 19.7], [-4.41, 6.34, 19.75], [1.55, 4.38, 20.43], [-2.13, 6.59, 20.48], [0.23, 2.37, 20.86], [-3.14, 8.72, 21.67], [-0.92, 5.0, 21.94], [-3.26, 6.57, 22.45], [0.19, 1.29, 22.9], [1.35, 3.45, 23.27], [-2.08, 9.21, 23.71], [0.23, 5.21, 24.07], [2.53, 6.09, 24.52], [-4.37, 7.66, 25.04], [-3.3, 10.09, 25.31], [0.19, 4.14, 26.12], [1.4, 6.07, 26.5], [-2.29, 8.27, 26.55], [-5.43, 6.31, 27.22], [1.15, 2.37, 27.27], [2.36, 4.3, 27.66], [0.14, 4.49, 28.48], [-3.34, 6.91, 28.72], [0.01, 2.32, 29.23], [-3.46, 9.35, 29.69], [-2.27, 11.42, 30.12], [1.16, 5.01, 30.52], [-2.13, 7.16, 30.79], [-4.47, 7.78, 31.23], [-2.68, 9.43, 31.88], [-0.04, 5.85, 32.21], [2.07, 6.22, 32.91], [0.12, 1.75, 33.22], [0.1, 3.96, 34.23], [-0.55, 8.96, 6.53], [-1.68, 2.78, 7.01], [-1.81, 10.94, 7.35], [-2.84, 4.82, 8.09], [-0.76, 1.0, 8.22], [0.47, 8.78, 8.88], [-1.83, 9.69, 9.37], [-4.08, 5.76, 9.62], [-1.8, 5.31, 10.13], [-0.62, 7.49, 10.48], [-1.7, 2.23, 10.96], [-0.65, 9.96, 11.44], [1.55, 6.22, 11.71], [-0.66, 6.43, 12.52], [0.55, 8.36, 12.91], [-1.98, 4.41, 12.96], [-0.57, 2.45, 13.63], [-4.26, 4.66, 13.68], [1.51, 6.59, 14.06], [-0.71, 6.79, 14.87], [0.36, 9.22, 15.14], [-1.99, 10.79, 15.66], [-3.09, 5.51, 16.11], [-0.78, 1.52, 16.47], [0.35, 7.28, 16.91], [-1.89, 3.28, 17.27], [-0.75, 10.31, 17.73], [-1.94, 5.73, 18.24], [-0.87, 8.16, 18.51], [-1.94, 2.21, 19.32], [-1.88, 10.29, 19.7], [0.14, 6.34, 19.75], [-3.0, 4.38, 20.43], [2.42, 6.59, 20.48], [-0.92, 8.52, 20.86], [-1.99, 2.57, 21.67], [-2.07, 11.15, 21.94], [1.3, 6.57, 22.45], [-0.97, 7.44, 22.9], [0.19, 9.6, 23.27], [-0.93, 3.06, 23.71], [-4.32, 5.21, 24.07], [-2.03, 6.09, 24.52], [0.19, 7.66, 25.04], [-2.15, 3.94, 25.31], [-0.97, 10.29, 26.12], [-3.16, 6.07, 26.5], [-1.13, 2.12, 26.55], [-0.88, 6.31, 27.22], [-0.01, 8.52, 27.27], [-2.2, 4.3, 27.66], [-1.01, 10.65, 28.49], [1.19, 6.92, 28.74], [-1.1, 8.51, 29.25], [-2.23, 3.25, 29.74], [-1.12, 5.34, 30.04], [-3.39, 5.06, 30.59], [2.36, 7.11, 30.84], [0.15, 8.05, 31.34], [-0.88, 3.41, 31.81], [-4.91, 5.7, 32.28], [-2.11, 6.19, 32.78], [-1.17, 8.16, 33.13], [0.07, 6.73, 34.69], [0.87, 5.32, 53.97], [-0.4, 2.96, 53.15], [-3.91, 5.08, 52.56], [1.88, 7.53, 52.41], [0.22, 4.61, 52.43], [-1.61, 10.48, 52.21], [0.36, 8.71, 52.33], [0.7, 6.22, 51.49], [-1.92, 7.36, 51.74], [-1.47, 4.69, 51.54], [1.28, 3.61, 51.17], [-2.85, 5.84, 50.9], [-1.01, 8.93, 50.93], [-0.96, 1.93, 50.64], [-4.32, 7.03, 50.64], [-3.65, 4.32, 50.05], [2.83, 5.44, 50.02], [-2.49, 8.98, 49.67], [-0.07, 7.94, 49.59], [1.76, 4.02, 49.33], [0.01, 0.96, 49.29], [-2.13, 6.24, 49.16], [0.25, 5.17, 49.08], [0.72, 2.58, 48.61], [-1.77, 3.59, 48.46], [1.96, 7.12, 48.06], [-4.66, 6.14, 48.01], [0.52, 8.36, 47.77], [-1.17, 5.27, 47.77], [2.3, 4.39, 47.52], [-0.95, 9.54, 47.46], [-0.53, 6.92, 47.08], [-3.03, 7.96, 46.88], [-2.61, 5.34, 46.51], [-0.14, 4.35, 46.44], [-4.08, 6.52, 46.21], [-2.38, 9.6, 46.21], [-2.3, 2.55, 45.97], [0.17, 1.56, 45.91], [-1.73, 11.24, 45.53], [1.49, 6.12, 45.33], [1.9, 3.51, 44.96], [-1.34, 8.66, 44.89], [0.44, 4.69, 44.65], [-1.26, 1.62, 44.66], [-3.5, 6.87, 44.42], [-1.03, 5.88, 44.36], [-0.62, 3.26, 43.98], [-3.11, 4.29, 43.78], [0.7, 7.83, 43.4], [-0.23, 0.68, 43.34], [-0.76, 9.01, 43.1], [-2.46, 5.93, 43.1], [1.02, 5.04, 42.87], [-2.23, 10.19, 42.81], [-1.81, 7.58, 42.43], [-4.31, 8.61, 42.23], [-3.89, 5.99, 41.85], [-1.43, 5.0, 41.79], [0.35, 1.03, 41.55], [2.05, 4.1, 41.55], [-0.18, 9.36, 41.32], [-1.12, 2.21, 41.25], [2.7, 5.75, 40.88], [0.2, 6.78, 40.68], [0.62, 4.16, 40.3], [-2.7, 9.29, 40.21], [-0.86, 5.35, 40.01], [0.85, 8.43, 40.0], [-4.76, 7.5, 39.73], [-2.31, 6.52, 39.65], [-1.89, 3.93, 39.33], [-4.44, 4.93, 39.13], [-0.61, 8.47, 38.76], [1.84, 7.49, 38.62], [-2.07, 9.65, 38.46], [-3.76, 6.56, 38.38], [-0.29, 5.74, 38.17], [2.25, 4.79, 38.1], [-3.07, 8.22, 37.69], [0.19, 3.19, 37.62], [-5.22, 6.77, 37.04], [-2.9, 5.67, 36.97], [-0.94, 1.86, 36.87], [0.79, 4.82, 36.92], [-1.59, 9.95, 36.6], [-2.37, 3.11, 36.94], [1.31, 6.57, 36.08], [-0.3, 8.41, 34.81], [-0.61, 5.2, 35.43], [1.56, 3.98, 35.34], [-3.52, 7.88, 34.52], [-3.36, 4.09, 35.7], [-0.74, 2.47, 34.96], [-3.43, 5.87, 33.7], [-1.69, 10.09, 33.15]], "largest_force_eV_per_A": 0.051}, "notes_on_the_results": {"warnings": ["Alone, the slab of Fe₃Al₂Si₃ has states deep in its gap, as a face that isn't fully reconstructed does. Its bare levels, the dipole and the work may therefore be far from a real surface's, and so may the line-up where the crystals hardly bond.", "The slab of TeO₃ carries a field, by which its levels are put 0.17 eV lower at the interface than in its middle. The values are less sure for that.", "Alone, the slab of TeO₃ has states deep in its gap, as a face that isn't fully reconstructed does. Its bare levels, the dipole and the work may therefore be far from a real surface's, and so may the line-up where the crystals hardly bond.", "In r²SCAN's narrower gaps the two crystals' bands overlap, so charge that passes between them may make the offsets too small.", "The joined cell has rearranged, moving an atom of Al in Fe₃Al₂Si₃ by 3.0 Å and an atom of Te in TeO₃ by 2.5 Å, and another search could end elsewhere.", "The crystals have begun to react or mix, and the values include that. These atoms have lost at least half of their shortest bonds to their own crystal, and are bonded to the other: 2 O of TeO₃ (from Te to Al) and 1 Te of TeO₃ (from O to Fe).", "Alone, the slab of TeO₃ has rearranged, moving an atom of Te by 4.0 Å. Its bare levels are that slab's, and the work is measured against it."]}, "run_times": ["structure search with the learned potential PET-MAD and D3 (224 atoms): 754 s on 16 vCPUs (Intel Xeon).", "r²SCAN+rVV10 potentials and edges of a bulk crystal in our DFT code, 2 runs (8 to 16 atoms): 7 s each on 16 vCPUs (AMD EPYC, Intel Xeon).", "HSE06 band edges of a bulk crystal in our DFT code, 2 runs (8 to 16 atoms): 9 to 11 s each on 16 vCPUs (AMD EPYC).", "r²SCAN+rVV10 relaxation of a slab in our DFT code, 4 runs (96 to 224 atoms): 222 to 2,629 s each on 16 vCPUs (Intel Xeon).", "r²SCAN+rVV10 single point of a slab in our DFT code, 3 runs (96 to 224 atoms): 131 to 588 s each on 16 vCPUs (Intel Xeon)."]}